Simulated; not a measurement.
{"series": "Thermal ALD on Ir(111) from Ir(acac)(CO)2", "what_changes": "the co-reactant", "about": "These values are gathered from the members' own records, and the series may have further members that aren't given here. A pair of members is compared in the methods that have both. The methods disagree on it if two put it in opposite orders, each by more than any stated margin, and it's otherwise too close to tell if one is within that margin. Signs are counted likewise. A percentage is null where the mean size is within the margin. Agreement between methods doesn't show that they're right.", "quantities": [{"quantity": "the lowest temperature at which the film grows, limited or not, in K", "methods_and_checks": ["Our own mean-field simulations of thermal ALD on one face of the film, every 25 °C from 50 to 650 °C, with rate constants from plane-wave DFT: rev-vdW-DF2's structures and vibrations, and each functional's single points. The model has only the film's own surface and buries free carbon only where a quantity says so, so it can miss the decomposition that ends a real window. It assumes that by-products never return, so that an uphill cycle can run, that a dose of Si or B limits itself, and that just one layer of a compound film can react in a cycle, and mixes freely. It also assumes that H and a co-reactant's own species don't crowd the precursor's, though in DFT's layers they do. Many windows rest on that, so a note gives rev-vdW-DF2's value with shared crowding where it differs. Each cycle has its own list of steps, whose choice can change a carbon-bearing precursor's growth hundreds of times, and decide whether there is any. A full layer can jam, since a step's products need their whole size in it, which can give a false lack of growth. Growth counts as the film's where it's near its composition, the precursor doesn't go on depositing with its residues, and no one foreign solid stays favoured, with over one atom a nm² of its foreign elements on the face, through all the doses (in unlimited growth, the precursor's) of the last cycle, or of most of the last ones where they swing. One usually is after some dose, so a real film may be impure. Growth doesn't count as self-limited where a longer dose of the precursor, or of a co-reactant with Al or Zn, was found to raise the deposit steeply, to several layers. All four functionals put every checked deposition from a halide, a carbonyl or RuO4 too far uphill, by about half of its enthalpy's mean size, so a lack of growth, or etching, may be false even where they agree. This model missed our pass mark against published processes (70% of each outcome right, and temperatures within 50 K, better than guessing their median and 75% in order). So did an earlier version, whose cases guided its changes. It ran at its own doses, on flat faces, and is fitted to no case, but wasn't built blind to any. Growth counted, self-limited or not, at any temperature that the paper tried, unless one foreign solid stayed favoured. The figures are rev-vdW-DF2's. Its new cases are too few for a pass. Of 6 processes that grew the metal, it grew it in 3, but all of those are just old cases with one more dose. In 6 that grew an oxide or a nitride, it grew no metal, but nothing else either. For 7 precursors, its temperatures of decomposition were a mean 219 K from the published ones (42% of the absolute temperature; +162 K with its sign), or 120 K (23%; +40 K) if their carbon can become graphite, against 85 K for guessing their median. Many of the published ones are only upper bounds, and one is disputed. On the old cases, which are no test of the changes, it grew the metal in 19 of the 24 that did (RPBE in 4, and rev-vdW-DF2 in 2 if every adsorbate crowds every other), and wrongly in 3 of the 11 that didn't. It was off by 78 K (16%; +58 K) in 18 lowest reported temperatures of growth, against 47 K for guessing, and by 267 K (50%; +255 K) in 8 of decomposition, or 126 K (24%; +37 K) with graphite, against 86 K. Temperatures outside 50 to 650 °C count as those ends, and without graphite 9 of the 15 precursors didn't decompose below 650 °C. Most of the processes that grew the metal burn the ligands of Ru, Rh or Ir, and none confirms the model's growth from a chloride, or of a silicide or an aluminide. The model also missed our pass mark on published processes for Co, Cu, Ni, Pt, W and four nitrides, with no silicide or aluminide among them. They were listed beforehand, but the model was then changed after runs on closely related cycles, and a few weren't calculated. In rev-vdW-DF2 it grew the metal in 13 of 15 that did (7 if every adsorbate crowds every other, and 4 in RPBE), though two of those were only a Cu precursor's own decomposition. The count stayed at 13 until more of nitrogen's steps were added, which made it 14, but that came after these results had been seen, so the gain is no test. It grew the metal in just 2 of 12 more that had been set aside as poorer tests. It grew a conducting nitride in 2 of 10 that did, and only from 450 °C. Of 28 that gave an oxide, another nitride or nothing, it wrongly grew the conductor in 11 (4 with that crowding), and nothing in 14. With O₂ or O₃ as the only co-reactant, all 12 processes of Co, Cu, Ni and W really gave oxides, but it gave the metal in 7. It was off by a mean 122 K (23% of the absolute temperature; +89 K with its sign) in 11 lowest reported temperatures of growth, most of all on the nitrides, against 79 K for guessing their median. In 11 temperatures of decomposition, many only bounds and none on Cu or Ni, it was off by 264 K (51%; +264 K), or 135 K (26%; +84 K) with graphite, against 66 K. Those figures count as 650 °C the 2 that didn't grow below that, and the 7 that didn't decompose (1 with graphite)."], "members": [{"member": "(CH3)2NNH2", "note": "None up to 923 K in rev-vdW-DF2, r²SCAN+rVV10 and optB88-vdW. The cycles already deposit from 473 K in rev-vdW-DF2 (solid C), 498 K in r²SCAN+rVV10 (solid C) and 523 K in optB88-vdW (solid C), and only the favouring of that solid keeps this from counting. How much of it would form wasn't calculated. The precursor's carbon has no sink in the model's main runs, so any that stays shuts the face, and limits the growth by assumption. A lack of deposition by the precursor alone, or a window's upper end, is therefore no sign that it's stable.", "RPBE": 623.0}, {"member": "(CH3)3CNH2", "note": "None up to 923 K in rev-vdW-DF2, r²SCAN+rVV10, optB88-vdW and RPBE. The cycles already deposit from 648 K in rev-vdW-DF2 (solid C), 673 K in r²SCAN+rVV10 (solid C) and 598 K in optB88-vdW (solid C), and only the favouring of that solid keeps this from counting. How much of it would form wasn't calculated. The precursor's carbon has no sink in the model's main runs, so any that stays shuts the face, and limits the growth by assumption. A lack of deposition by the precursor alone, or a window's upper end, is therefore no sign that it's stable."}, {"member": "AlH3(N(CH3)3)", "note": "None up to 923 K in rev-vdW-DF2, r²SCAN+rVV10, optB88-vdW and RPBE. The precursor's carbon has no sink in the model's main runs, so any that stays shuts the face, and limits the growth by assumption. A lack of deposition by the precursor alone, or a window's upper end, is therefore no sign that it's stable."}, {"member": "B2H6", "note": "None up to 923 K in rev-vdW-DF2, r²SCAN+rVV10, optB88-vdW and RPBE. The cycles already deposit from 548 K in rev-vdW-DF2 (solid B), 598 K in r²SCAN+rVV10 (solid B) and 573 K in optB88-vdW (solid B), and only the favouring of that solid keeps this from counting. How much of it would form wasn't calculated. The precursor's carbon has no sink in the model's main runs, so any that stays shuts the face, and limits the growth by assumption. A lack of deposition by the precursor alone, or a window's upper end, is therefore no sign that it's stable. Near or below the simulated amounts of B*, DFT's layers rebuild the face or react, so their saturation is unsure, and a real face may go on reacting."}, {"member": "CH3CH(CH3)OH", "note": "None up to 923 K in rev-vdW-DF2, r²SCAN+rVV10, optB88-vdW and RPBE. The cycles already deposit from 548 K in rev-vdW-DF2 (solid C), 598 K in r²SCAN+rVV10 (solid C) and 573 K in optB88-vdW (solid C), and only the favouring of that solid keeps this from counting. How much of it would form wasn't calculated. The precursor's carbon has no sink in the model's main runs, so any that stays shuts the face, and limits the growth by assumption. A lack of deposition by the precursor alone, or a window's upper end, is therefore no sign that it's stable."}, {"member": "CH3CH2I and then H2", "note": "None up to 923 K in rev-vdW-DF2 and optB88-vdW. With shared crowding, 448 K. The cycles already deposit from 423 K in rev-vdW-DF2 (solid C) and 448 K in optB88-vdW (solid C), and only the favouring of that solid keeps this from counting. How much of it would form wasn't calculated. The precursor's carbon has no sink in the model's main runs, so any that stays shuts the face, and limits the growth by assumption. A lack of deposition by the precursor alone, or a window's upper end, is therefore no sign that it's stable.", "r²SCAN+rVV10": 448.0, "RPBE": 848.0}, {"member": "CH3CH2OH", "note": "None up to 923 K in rev-vdW-DF2, r²SCAN+rVV10, optB88-vdW and RPBE. The cycles already deposit from 548 K in rev-vdW-DF2 (solid C), 573 K in r²SCAN+rVV10 (solid C) and 573 K in optB88-vdW (solid C), and only the favouring of that solid keeps this from counting. How much of it would form wasn't calculated. The precursor's carbon has no sink in the model's main runs, so any that stays shuts the face, and limits the growth by assumption. A lack of deposition by the precursor alone, or a window's upper end, is therefore no sign that it's stable."}, {"member": "CH3OH", "note": "None up to 923 K in rev-vdW-DF2, r²SCAN+rVV10, optB88-vdW and RPBE. The cycles already deposit from 548 K in rev-vdW-DF2 (solid C), 573 K in r²SCAN+rVV10 (solid C) and 548 K in optB88-vdW (solid C), and only the favouring of that solid keeps this from counting. How much of it would form wasn't calculated. The precursor's carbon has no sink in the model's main runs, so any that stays shuts the face, and limits the growth by assumption. A lack of deposition by the precursor alone, or a window's upper end, is therefore no sign that it's stable."}, {"member": "H2", "note": "None up to 923 K in optB88-vdW. With shared crowding, none. The cycles already deposit from 423 K in optB88-vdW (solid C), and only the favouring of that solid keeps this from counting. How much of it would form wasn't calculated. The model keeps such atoms on top, for another dose to remove, so a real film may be less pure, or that solid. The precursor's carbon has no sink in the model's main runs, so any that stays shuts the face, and limits the growth by assumption. A lack of deposition by the precursor alone, or a window's upper end, is therefore no sign that it's stable.", "rev-vdW-DF2": 423.0, "r²SCAN+rVV10": 448.0, "RPBE": 848.0}, {"member": "H2O", "note": "With shared crowding, none. The cycles already deposit from 423 K in rev-vdW-DF2 (solid C), 423 K in r²SCAN+rVV10 (solid C) and 398 K in optB88-vdW (solid C), and only the favouring of that solid keeps this from counting. How much of it would form wasn't calculated. The model keeps such atoms on top, for another dose to remove, so a real film may be less pure, or that solid. The precursor's carbon has no sink in the model's main runs, so any that stays shuts the face, and limits the growth by assumption. A lack of deposition by the precursor alone, or a window's upper end, is therefore no sign that it's stable.", "rev-vdW-DF2": 523.0, "r²SCAN+rVV10": 498.0, "optB88-vdW": 498.0, "RPBE": 723.0}, {"member": "H2O2", "note": "None up to 923 K in RPBE. With shared crowding, none. The cycles already deposit from 423 K in rev-vdW-DF2 (solid C), 398 K in r²SCAN+rVV10 (solid C) and 473 K in optB88-vdW (solid C), and only the favouring of that solid keeps this from counting. How much of it would form wasn't calculated. The model keeps such atoms on top, for another dose to remove, so a real film may be less pure, or that solid. The precursor's carbon has no sink in the model's main runs, so any that stays shuts the face, and limits the growth by assumption. A lack of deposition by the precursor alone, or a window's upper end, is therefore no sign that it's stable. IrO2 or IrO3 leaves as fast as its vapour pressure in the model allows at 325 to 600 and 650 °C in rev-vdW-DF2; 500 to 650 °C in r²SCAN+rVV10; 325 to 650 °C in optB88-vdW. That rate is an upper bound, and the pressure can be several powers of ten off, so any etching, onset or end of growth there is unsure.", "rev-vdW-DF2": 473.0, "r²SCAN+rVV10": 448.0, "optB88-vdW": 523.0}, {"member": "HCHO", "note": "None up to 923 K in rev-vdW-DF2, r²SCAN+rVV10, optB88-vdW and RPBE. The cycles already deposit from 498 K in rev-vdW-DF2 (solid C), 498 K in r²SCAN+rVV10 (solid C) and 498 K in optB88-vdW (solid C), and only the favouring of that solid keeps this from counting. How much of it would form wasn't calculated. The precursor's carbon has no sink in the model's main runs, so any that stays shuts the face, and limits the growth by assumption. A lack of deposition by the precursor alone, or a window's upper end, is therefore no sign that it's stable."}, {"member": "HCOOH", "note": "None up to 923 K in rev-vdW-DF2, r²SCAN+rVV10 and RPBE. The cycles already deposit from 498 K in rev-vdW-DF2 (solid C), 523 K in r²SCAN+rVV10 (solid C) and 498 K in optB88-vdW (solid C), and only the favouring of that solid keeps this from counting. How much of it would form wasn't calculated. The precursor's carbon has no sink in the model's main runs, so any that stays shuts the face, and limits the growth by assumption. A lack of deposition by the precursor alone, or a window's upper end, is therefore no sign that it's stable.", "optB88-vdW": 598.0}, {"member": "HI and then H2", "note": "None up to 923 K in rev-vdW-DF2 and optB88-vdW. With shared crowding, 448 K. The cycles already deposit from 423 K in rev-vdW-DF2 (solid C) and 423 K in optB88-vdW (solid C), and only the favouring of that solid keeps this from counting. How much of it would form wasn't calculated. The precursor's carbon has no sink in the model's main runs, so any that stays shuts the face, and limits the growth by assumption. A lack of deposition by the precursor alone, or a window's upper end, is therefore no sign that it's stable.", "r²SCAN+rVV10": 448.0, "RPBE": 823.0}, {"member": "N2H4", "note": "None up to 923 K in rev-vdW-DF2. The cycles already deposit from 498 K in rev-vdW-DF2 (solid C), 473 K in r²SCAN+rVV10 (solid C) and 498 K in optB88-vdW (solid C), and only the favouring of that solid keeps this from counting. How much of it would form wasn't calculated. The precursor's carbon has no sink in the model's main runs, so any that stays shuts the face, and limits the growth by assumption. A lack of deposition by the precursor alone, or a window's upper end, is therefore no sign that it's stable. Near or below the simulated amounts of NH*, DFT's layers rebuild the face or react, so their saturation is unsure, and a real face may go on reacting.", "r²SCAN+rVV10": 623.0, "optB88-vdW": 598.0, "RPBE": 573.0}, {"member": "N2O", "note": "With shared crowding, none. The cycles already deposit from 423 K in rev-vdW-DF2 (solid C), 423 K in r²SCAN+rVV10 (solid C) and 448 K in optB88-vdW (solid C), and only the favouring of that solid keeps this from counting. How much of it would form wasn't calculated. The model keeps such atoms on top, for another dose to remove, so a real film may be less pure, or that solid. The precursor's carbon has no sink in the model's main runs, so any that stays shuts the face, and limits the growth by assumption. A lack of deposition by the precursor alone, or a window's upper end, is therefore no sign that it's stable. IrO3 leaves as fast as its vapour pressure in the model allows at 325 to 400 °C in rev-vdW-DF2; 500 to 625 °C in r²SCAN+rVV10; 325 to 475 °C in optB88-vdW. That rate is an upper bound, and the pressure can be several powers of ten off, so any etching, onset or end of growth there is unsure. Up to 400 °C the film is etched as IrO3 in only some functionals (400 °C in RPBE), so that may be their error. At 400 °C that gas's vapour pressure is about 1e-4 Pa in rev-vdW-DF2, 1e-9 Pa in r²SCAN+rVV10, 1e-5 Pa in optB88-vdW and 1e7 Pa in RPBE.", "rev-vdW-DF2": 523.0, "r²SCAN+rVV10": 573.0, "optB88-vdW": 523.0, "RPBE": 573.0}, {"member": "NH3", "note": "None up to 923 K in rev-vdW-DF2 and optB88-vdW. The cycles already deposit from 548 K in rev-vdW-DF2 (solid C), 573 K in r²SCAN+rVV10 (solid C) and 548 K in optB88-vdW (solid C), and only the favouring of that solid keeps this from counting. How much of it would form wasn't calculated. The precursor's carbon has no sink in the model's main runs, so any that stays shuts the face, and limits the growth by assumption. A lack of deposition by the precursor alone, or a window's upper end, is therefore no sign that it's stable.", "r²SCAN+rVV10": 623.0, "RPBE": 673.0}, {"member": "NH3 and then H2", "note": "None up to 923 K in rev-vdW-DF2 and optB88-vdW. The cycles already deposit from 423 K in rev-vdW-DF2 (solid C) and 423 K in optB88-vdW (solid C), and only the favouring of that solid keeps this from counting. How much of it would form wasn't calculated. The precursor's carbon has no sink in the model's main runs, so any that stays shuts the face, and limits the growth by assumption. A lack of deposition by the precursor alone, or a window's upper end, is therefore no sign that it's stable.", "r²SCAN+rVV10": 448.0, "RPBE": 698.0}, {"member": "O2", "note": "None up to 923 K in RPBE. With shared crowding, none. The cycles already deposit from 423 K in rev-vdW-DF2 (solid C), 423 K in r²SCAN+rVV10 (solid C) and 473 K in optB88-vdW (solid C), and only the favouring of that solid keeps this from counting. How much of it would form wasn't calculated. The model keeps such atoms on top, for another dose to remove, so a real film may be less pure, or that solid. The precursor's carbon has no sink in the model's main runs, so any that stays shuts the face, and limits the growth by assumption. A lack of deposition by the precursor alone, or a window's upper end, is therefore no sign that it's stable. IrO2 or IrO3 leaves as fast as its vapour pressure in the model allows at 325 to 650 °C in rev-vdW-DF2; 500 to 650 °C in r²SCAN+rVV10; 325 to 650 °C in optB88-vdW. That rate is an upper bound, and the pressure can be several powers of ten off, so any etching, onset or end of growth there is unsure. Such swings need the model's uniform layer, and may not be real. Up to 400 °C the film is etched as IrO3 in only some functionals (50 to 400 °C in RPBE), so that may be their error. At 50 °C that gas's vapour pressure is about 1e-21 Pa in rev-vdW-DF2, 1e-30 Pa in r²SCAN+rVV10, 1e-22 Pa in optB88-vdW and 1e2 Pa in RPBE.", "rev-vdW-DF2": 473.0, "r²SCAN+rVV10": 523.0, "optB88-vdW": 523.0}, {"member": "O2 and then CH3OH", "note": "None up to 923 K in RPBE. With shared crowding, none. The cycles already deposit from 398 K in rev-vdW-DF2 (solid C), 398 K in r²SCAN+rVV10 (solid C) and 448 K in optB88-vdW (solid C), and only the favouring of that solid keeps this from counting. How much of it would form wasn't calculated. The model keeps such atoms on top, for another dose to remove, so a real film may be less pure, or that solid. The precursor's carbon has no sink in the model's main runs, so any that stays shuts the face, and limits the growth by assumption. A lack of deposition by the precursor alone, or a window's upper end, is therefore no sign that it's stable. IrO2 or IrO3 leaves as fast as its vapour pressure in the model allows at 325 to 650 °C in rev-vdW-DF2; 500 to 650 °C in r²SCAN+rVV10; 325 to 650 °C in optB88-vdW. That rate is an upper bound, and the pressure can be several powers of ten off, so any etching, onset or end of growth there is unsure. Up to 400 °C the film is etched as IrO3 in only some functionals (50 to 400 °C in RPBE), so that may be their error. At 50 °C that gas's vapour pressure is about 1e-21 Pa in rev-vdW-DF2, 1e-30 Pa in r²SCAN+rVV10, 1e-22 Pa in optB88-vdW and 1e2 Pa in RPBE.", "rev-vdW-DF2": 448.0, "r²SCAN+rVV10": 523.0, "optB88-vdW": 523.0}, {"member": "O2 and then H2", "note": "None up to 923 K in RPBE. With shared crowding, none. The model keeps such atoms on top, for another dose to remove, so a real film may be less pure, or that solid. The precursor's carbon has no sink in the model's main runs, so any that stays shuts the face, and limits the growth by assumption. A lack of deposition by the precursor alone, or a window's upper end, is therefore no sign that it's stable. IrO2 or IrO3 leaves as fast as its vapour pressure in the model allows at 325 to 650 °C in rev-vdW-DF2; 500 to 650 °C in r²SCAN+rVV10; 325 to 650 °C in optB88-vdW. That rate is an upper bound, and the pressure can be several powers of ten off, so any etching, onset or end of growth there is unsure. Up to 400 °C the film is etched as IrO3 in only some functionals (50 to 400 °C in RPBE), so that may be their error. At 50 °C that gas's vapour pressure is about 1e-21 Pa in rev-vdW-DF2, 1e-30 Pa in r²SCAN+rVV10, 1e-22 Pa in optB88-vdW and 1e2 Pa in RPBE.", "rev-vdW-DF2": 398.0, "r²SCAN+rVV10": 398.0, "optB88-vdW": 448.0}, {"member": "O2 and then NH3", "note": "None up to 923 K in RPBE. With shared crowding, none. The cycles already deposit from 423 K in rev-vdW-DF2 (solid C), 398 K in r²SCAN+rVV10 (solid C) and 448 K in optB88-vdW (solid C), and only the favouring of that solid keeps this from counting. How much of it would form wasn't calculated. The model keeps such atoms on top, for another dose to remove, so a real film may be less pure, or that solid. The precursor's carbon has no sink in the model's main runs, so any that stays shuts the face, and limits the growth by assumption. A lack of deposition by the precursor alone, or a window's upper end, is therefore no sign that it's stable. IrO2 or IrO3 leaves as fast as its vapour pressure in the model allows at 325 to 650 °C in rev-vdW-DF2; 500 to 650 °C in r²SCAN+rVV10; 325 to 650 °C in optB88-vdW. That rate is an upper bound, and the pressure can be several powers of ten off, so any etching, onset or end of growth there is unsure. Up to 400 °C the film is etched as IrO3 in only some functionals (50 to 400 °C in RPBE), so that may be their error. At 50 °C that gas's vapour pressure is about 1e-21 Pa in rev-vdW-DF2, 1e-30 Pa in r²SCAN+rVV10, 1e-22 Pa in optB88-vdW and 1e2 Pa in RPBE.", "rev-vdW-DF2": 448.0, "r²SCAN+rVV10": 473.0, "optB88-vdW": 498.0}, {"member": "O3", "note": "None up to 923 K in RPBE. With shared crowding, 573 K. The cycles already deposit from 423 K in rev-vdW-DF2 (solid IrO2), and only the favouring of that solid keeps this from counting. How much of it would form wasn't calculated. The model keeps such atoms on top, for another dose to remove, so a real film may be less pure, or that solid. The precursor's carbon has no sink in the model's main runs, so any that stays shuts the face, and limits the growth by assumption. A lack of deposition by the precursor alone, or a window's upper end, is therefore no sign that it's stable. IrO2 or IrO3 leaves as fast as its vapour pressure in the model allows at 325 to 350 and 425 to 650 °C in rev-vdW-DF2; 500 to 650 °C in r²SCAN+rVV10; 325 to 650 °C in optB88-vdW. That rate is an upper bound, and the pressure can be several powers of ten off, so any etching, onset or end of growth there is unsure. Up to 400 °C the film is etched as IrO3 in only some functionals (50 to 400 °C in RPBE), so that may be their error. At 50 °C that gas's vapour pressure is about 1e-21 Pa in rev-vdW-DF2, 1e-30 Pa in r²SCAN+rVV10, 1e-22 Pa in optB88-vdW and 1e2 Pa in RPBE. Near or below the simulated amounts of O*, DFT's layers rebuild the face or react, so their saturation is unsure, and a real face may go on reacting.", "rev-vdW-DF2": 448.0, "r²SCAN+rVV10": 423.0, "optB88-vdW": 473.0}, {"member": "O3 and then H2", "note": "None up to 923 K in RPBE. With shared crowding, 498 K. The model keeps such atoms on top, for another dose to remove, so a real film may be less pure, or that solid. The precursor's carbon has no sink in the model's main runs, so any that stays shuts the face, and limits the growth by assumption. A lack of deposition by the precursor alone, or a window's upper end, is therefore no sign that it's stable. IrO2 or IrO3 leaves as fast as its vapour pressure in the model allows at 325 to 350 and 425 to 650 °C in rev-vdW-DF2; 500 to 650 °C in r²SCAN+rVV10; 325 to 650 °C in optB88-vdW. That rate is an upper bound, and the pressure can be several powers of ten off, so any etching, onset or end of growth there is unsure. Up to 400 °C the film is etched as IrO3 in only some functionals (50 to 400 °C in RPBE), so that may be their error. At 50 °C that gas's vapour pressure is about 1e-21 Pa in rev-vdW-DF2, 1e-30 Pa in r²SCAN+rVV10, 1e-22 Pa in optB88-vdW and 1e2 Pa in RPBE.", "rev-vdW-DF2": 398.0, "r²SCAN+rVV10": 373.0, "optB88-vdW": 423.0}, {"member": "Si2H6", "note": "None up to 923 K in rev-vdW-DF2, r²SCAN+rVV10, optB88-vdW and RPBE. The cycles already deposit from 548 K in rev-vdW-DF2 (solid SiC), 598 K in r²SCAN+rVV10 (solid SiC) and 573 K in optB88-vdW (solid SiC), and only the favouring of that solid keeps this from counting. How much of it would form wasn't calculated. The precursor's carbon has no sink in the model's main runs, so any that stays shuts the face, and limits the growth by assumption. A lack of deposition by the precursor alone, or a window's upper end, is therefore no sign that it's stable."}, {"member": "SiH(CH3)3", "note": "None up to 923 K in rev-vdW-DF2, r²SCAN+rVV10, optB88-vdW and RPBE. The cycles already deposit from 548 K in rev-vdW-DF2 (solid C), 598 K in r²SCAN+rVV10 (solid C) and 573 K in optB88-vdW (solid C), and only the favouring of that solid keeps this from counting. How much of it would form wasn't calculated. The precursor's carbon has no sink in the model's main runs, so any that stays shuts the face, and limits the growth by assumption. A lack of deposition by the precursor alone, or a window's upper end, is therefore no sign that it's stable."}, {"member": "SiH4", "note": "None up to 923 K in rev-vdW-DF2, r²SCAN+rVV10, optB88-vdW and RPBE. The cycles already deposit from 548 K in rev-vdW-DF2 (solid Si), 598 K in r²SCAN+rVV10 (solid Si) and 573 K in optB88-vdW (solid Si), and only the favouring of that solid keeps this from counting. How much of it would form wasn't calculated. The precursor's carbon has no sink in the model's main runs, so any that stays shuts the face, and limits the growth by assumption. A lack of deposition by the precursor alone, or a window's upper end, is therefore no sign that it's stable."}, {"member": "Zn(C2H5)2", "note": "None up to 923 K in rev-vdW-DF2, r²SCAN+rVV10, optB88-vdW and RPBE. The cycles already deposit from 548 K in rev-vdW-DF2 (solid C), 923 K in r²SCAN+rVV10 (solid C) and 548 K in optB88-vdW (solid C), and only the favouring of that solid keeps this from counting. How much of it would form wasn't calculated. The precursor's carbon has no sink in the model's main runs, so any that stays shuts the face, and limits the growth by assumption. A lack of deposition by the precursor alone, or a window's upper end, is therefore no sign that it's stable. That rate is an upper bound, and the pressure can be several powers of ten off, so any etching, onset or end of growth there is unsure."}, {"member": "chd", "note": "None up to 923 K in rev-vdW-DF2, r²SCAN+rVV10, optB88-vdW and RPBE. With shared crowding, 498 K. The cycles already deposit from 798 K in rev-vdW-DF2 (solid C) and 398 K in optB88-vdW (solid C), and only the favouring of that solid keeps this from counting. How much of it would form wasn't calculated. The precursor's carbon has no sink in the model's main runs, so any that stays shuts the face, and limits the growth by assumption. A lack of deposition by the precursor alone, or a window's upper end, is therefore no sign that it's stable. Such swings need the model's uniform layer, and may not be real."}], "agreement": {"all methods but RPBE": {"on_each_member's_sign": {"agree": 11, "disagree": 0}, "on_each_pair's_order": {"agree": 26, "disagree": 0, "too_close_to_tell": 28}}, "all methods": {"on_each_member's_sign": {"agree": 15, "disagree": 0}, "on_each_pair's_order": {"agree": 23, "disagree": 17, "too_close_to_tell": 37}}, "optB88-vdW against r²SCAN+rVV10": {"on_each_member's_sign": {"agree": 10, "disagree": 0}, "on_each_pair's_order": {"disagree": 0, "too_close_to_tell": 20}, "mean_difference": 17.5, "mean_absolute_difference_as_percent_of_the_mean_size": 6.7, "mean_absolute_difference_in_changes_between_members_as_percent_of_their_mean_size": 49.1}, "rev-vdW-DF2 against r²SCAN+rVV10": {"on_each_member's_sign": {"agree": 10, "disagree": 0}, "on_each_pair's_order": {"agree": 23, "disagree": 0, "too_close_to_tell": 22}, "mean_difference": -12.5, "mean_absolute_difference_as_percent_of_the_mean_size": 6.9, "mean_absolute_difference_in_changes_between_members_as_percent_of_their_mean_size": 59.0}, "RPBE against r²SCAN+rVV10": {"on_each_member's_sign": {"agree": 8, "disagree": 0}, "on_each_pair's_order": {"agree": 1, "disagree": 17, "too_close_to_tell": 10}, "mean_difference": 206.0, "mean_absolute_difference_as_percent_of_the_mean_size": 42.6, "mean_absolute_difference_in_changes_between_members_as_percent_of_their_mean_size": 243.6}}}, {"quantity": "the width of the film's window of self-limited growth up to 400 °C, in K (25 for each temperature in it)", "methods_and_checks": ["Our own mean-field simulations of thermal ALD on one face of the film, every 25 °C from 50 to 650 °C, with rate constants from plane-wave DFT: rev-vdW-DF2's structures and vibrations, and each functional's single points. The model has only the film's own surface and buries free carbon only where a quantity says so, so it can miss the decomposition that ends a real window. It assumes that by-products never return, so that an uphill cycle can run, that a dose of Si or B limits itself, and that just one layer of a compound film can react in a cycle, and mixes freely. It also assumes that H and a co-reactant's own species don't crowd the precursor's, though in DFT's layers they do. Many windows rest on that, so a note gives rev-vdW-DF2's value with shared crowding where it differs. Each cycle has its own list of steps, whose choice can change a carbon-bearing precursor's growth hundreds of times, and decide whether there is any. A full layer can jam, since a step's products need their whole size in it, which can give a false lack of growth. Growth counts as the film's where it's near its composition, the precursor doesn't go on depositing with its residues, and no one foreign solid stays favoured, with over one atom a nm² of its foreign elements on the face, through all the doses (in unlimited growth, the precursor's) of the last cycle, or of most of the last ones where they swing. One usually is after some dose, so a real film may be impure. Growth doesn't count as self-limited where a longer dose of the precursor, or of a co-reactant with Al or Zn, was found to raise the deposit steeply, to several layers. All four functionals put every checked deposition from a halide, a carbonyl or RuO4 too far uphill, by about half of its enthalpy's mean size, so a lack of growth, or etching, may be false even where they agree. This model missed our pass mark against published processes (70% of each outcome right, and temperatures within 50 K, better than guessing their median and 75% in order). So did an earlier version, whose cases guided its changes. It ran at its own doses, on flat faces, and is fitted to no case, but wasn't built blind to any. Growth counted, self-limited or not, at any temperature that the paper tried, unless one foreign solid stayed favoured. The figures are rev-vdW-DF2's. Its new cases are too few for a pass. Of 6 processes that grew the metal, it grew it in 3, but all of those are just old cases with one more dose. In 6 that grew an oxide or a nitride, it grew no metal, but nothing else either. For 7 precursors, its temperatures of decomposition were a mean 219 K from the published ones (42% of the absolute temperature; +162 K with its sign), or 120 K (23%; +40 K) if their carbon can become graphite, against 85 K for guessing their median. Many of the published ones are only upper bounds, and one is disputed. On the old cases, which are no test of the changes, it grew the metal in 19 of the 24 that did (RPBE in 4, and rev-vdW-DF2 in 2 if every adsorbate crowds every other), and wrongly in 3 of the 11 that didn't. It was off by 78 K (16%; +58 K) in 18 lowest reported temperatures of growth, against 47 K for guessing, and by 267 K (50%; +255 K) in 8 of decomposition, or 126 K (24%; +37 K) with graphite, against 86 K. Temperatures outside 50 to 650 °C count as those ends, and without graphite 9 of the 15 precursors didn't decompose below 650 °C. Most of the processes that grew the metal burn the ligands of Ru, Rh or Ir, and none confirms the model's growth from a chloride, or of a silicide or an aluminide. The model also missed our pass mark on published processes for Co, Cu, Ni, Pt, W and four nitrides, with no silicide or aluminide among them. They were listed beforehand, but the model was then changed after runs on closely related cycles, and a few weren't calculated. In rev-vdW-DF2 it grew the metal in 13 of 15 that did (7 if every adsorbate crowds every other, and 4 in RPBE), though two of those were only a Cu precursor's own decomposition. The count stayed at 13 until more of nitrogen's steps were added, which made it 14, but that came after these results had been seen, so the gain is no test. It grew the metal in just 2 of 12 more that had been set aside as poorer tests. It grew a conducting nitride in 2 of 10 that did, and only from 450 °C. Of 28 that gave an oxide, another nitride or nothing, it wrongly grew the conductor in 11 (4 with that crowding), and nothing in 14. With O₂ or O₃ as the only co-reactant, all 12 processes of Co, Cu, Ni and W really gave oxides, but it gave the metal in 7. It was off by a mean 122 K (23% of the absolute temperature; +89 K with its sign) in 11 lowest reported temperatures of growth, most of all on the nitrides, against 79 K for guessing their median. In 11 temperatures of decomposition, many only bounds and none on Cu or Ni, it was off by 264 K (51%; +264 K), or 135 K (26%; +84 K) with graphite, against 66 K. Those figures count as 650 °C the 2 that didn't grow below that, and the 7 that didn't decompose (1 with graphite)."], "members": [{"member": "(CH3)2NNH2", "note": "The precursor's carbon has no sink in the model's main runs, so any that stays shuts the face, and limits the growth by assumption. A lack of deposition by the precursor alone, or a window's upper end, is therefore no sign that it's stable.", "rev-vdW-DF2": 0.0, "r²SCAN+rVV10": 0.0, "optB88-vdW": 0.0}, {"member": "(CH3)3CNH2", "note": "The precursor's carbon has no sink in the model's main runs, so any that stays shuts the face, and limits the growth by assumption. A lack of deposition by the precursor alone, or a window's upper end, is therefore no sign that it's stable.", "rev-vdW-DF2": 0.0, "r²SCAN+rVV10": 0.0, "optB88-vdW": 0.0, "RPBE": 0.0}, {"member": "AlH3(N(CH3)3)", "note": "The precursor's carbon has no sink in the model's main runs, so any that stays shuts the face, and limits the growth by assumption. A lack of deposition by the precursor alone, or a window's upper end, is therefore no sign that it's stable.", "rev-vdW-DF2": 0.0, "r²SCAN+rVV10": 0.0, "optB88-vdW": 0.0, "RPBE": 0.0}, {"member": "B2H6", "note": "The precursor's carbon has no sink in the model's main runs, so any that stays shuts the face, and limits the growth by assumption. A lack of deposition by the precursor alone, or a window's upper end, is therefore no sign that it's stable. Near or below the simulated amounts of B*, DFT's layers rebuild the face or react, so their saturation is unsure, and a real face may go on reacting.", "rev-vdW-DF2": 0.0, "r²SCAN+rVV10": 0.0, "optB88-vdW": 0.0, "RPBE": 0.0}, {"member": "CH3CH(CH3)OH", "note": "The precursor's carbon has no sink in the model's main runs, so any that stays shuts the face, and limits the growth by assumption. A lack of deposition by the precursor alone, or a window's upper end, is therefore no sign that it's stable.", "rev-vdW-DF2": 0.0, "r²SCAN+rVV10": 0.0, "optB88-vdW": 0.0, "RPBE": 0.0}, {"member": "CH3CH2I and then H2", "note": "With shared crowding, 25 K. The precursor's carbon has no sink in the model's main runs, so any that stays shuts the face, and limits the growth by assumption. A lack of deposition by the precursor alone, or a window's upper end, is therefore no sign that it's stable.", "rev-vdW-DF2": 0.0, "optB88-vdW": 0.0, "RPBE": 0.0}, {"member": "CH3CH2OH", "note": "The precursor's carbon has no sink in the model's main runs, so any that stays shuts the face, and limits the growth by assumption. A lack of deposition by the precursor alone, or a window's upper end, is therefore no sign that it's stable.", "rev-vdW-DF2": 0.0, "r²SCAN+rVV10": 0.0, "optB88-vdW": 0.0, "RPBE": 0.0}, {"member": "CH3OH", "note": "The precursor's carbon has no sink in the model's main runs, so any that stays shuts the face, and limits the growth by assumption. A lack of deposition by the precursor alone, or a window's upper end, is therefore no sign that it's stable.", "rev-vdW-DF2": 0.0, "r²SCAN+rVV10": 0.0, "optB88-vdW": 0.0, "RPBE": 0.0}, {"member": "H2", "note": "With shared crowding, 0 K. The model keeps such atoms on top, for another dose to remove, so a real film may be less pure, or that solid. The precursor's carbon has no sink in the model's main runs, so any that stays shuts the face, and limits the growth by assumption. A lack of deposition by the precursor alone, or a window's upper end, is therefore no sign that it's stable.", "optB88-vdW": 0.0, "RPBE": 0.0}, {"member": "H2O", "note": "With shared crowding, 0 K. The precursor's own deposition leaves 0 K of rev-vdW-DF2's window if its carbon can also become graphite with no barrier. The model keeps such atoms on top, for another dose to remove, so a real film may be less pure, or that solid. The precursor's carbon has no sink in the model's main runs, so any that stays shuts the face, and limits the growth by assumption. A lack of deposition by the precursor alone, or a window's upper end, is therefore no sign that it's stable.", "RPBE": 0.0}, {"member": "H2O2", "note": "With shared crowding, 0 K. The precursor's own deposition leaves 0 K of rev-vdW-DF2's window if its carbon can also become graphite with no barrier. The model keeps such atoms on top, for another dose to remove, so a real film may be less pure, or that solid. The precursor's carbon has no sink in the model's main runs, so any that stays shuts the face, and limits the growth by assumption. A lack of deposition by the precursor alone, or a window's upper end, is therefore no sign that it's stable. IrO2 or IrO3 leaves as fast as its vapour pressure in the model allows at 325 to 600 and 650 °C in rev-vdW-DF2; 500 to 650 °C in r²SCAN+rVV10; 325 to 650 °C in optB88-vdW. That rate is an upper bound, and the pressure can be several powers of ten off, so any etching, onset or end of growth there is unsure.", "RPBE": 0.0}, {"member": "HCHO", "note": "The precursor's carbon has no sink in the model's main runs, so any that stays shuts the face, and limits the growth by assumption. A lack of deposition by the precursor alone, or a window's upper end, is therefore no sign that it's stable.", "rev-vdW-DF2": 0.0, "r²SCAN+rVV10": 0.0, "optB88-vdW": 0.0, "RPBE": 0.0}, {"member": "HCOOH", "note": "The precursor's carbon has no sink in the model's main runs, so any that stays shuts the face, and limits the growth by assumption. A lack of deposition by the precursor alone, or a window's upper end, is therefore no sign that it's stable.", "rev-vdW-DF2": 0.0, "r²SCAN+rVV10": 0.0, "RPBE": 0.0}, {"member": "HI and then H2", "note": "The precursor's carbon has no sink in the model's main runs, so any that stays shuts the face, and limits the growth by assumption. A lack of deposition by the precursor alone, or a window's upper end, is therefore no sign that it's stable.", "rev-vdW-DF2": 0.0, "optB88-vdW": 0.0, "RPBE": 0.0}, {"member": "N2H4", "note": "The precursor's carbon has no sink in the model's main runs, so any that stays shuts the face, and limits the growth by assumption. A lack of deposition by the precursor alone, or a window's upper end, is therefore no sign that it's stable. Near or below the simulated amounts of NH*, DFT's layers rebuild the face or react, so their saturation is unsure, and a real face may go on reacting.", "rev-vdW-DF2": 0.0}, {"member": "N2O", "note": "With shared crowding, 0 K. The precursor's own deposition leaves 0 K of rev-vdW-DF2's window if its carbon can also become graphite with no barrier. The model keeps such atoms on top, for another dose to remove, so a real film may be less pure, or that solid. The precursor's carbon has no sink in the model's main runs, so any that stays shuts the face, and limits the growth by assumption. A lack of deposition by the precursor alone, or a window's upper end, is therefore no sign that it's stable. IrO3 leaves as fast as its vapour pressure in the model allows at 325 to 400 °C in rev-vdW-DF2; 500 to 625 °C in r²SCAN+rVV10; 325 to 475 °C in optB88-vdW. That rate is an upper bound, and the pressure can be several powers of ten off, so any etching, onset or end of growth there is unsure. Up to 400 °C the film is etched as IrO3 in only some functionals (400 °C in RPBE), so that may be their error. At 400 °C that gas's vapour pressure is about 1e-4 Pa in rev-vdW-DF2, 1e-9 Pa in r²SCAN+rVV10, 1e-5 Pa in optB88-vdW and 1e7 Pa in RPBE."}, {"member": "NH3", "note": "The precursor's carbon has no sink in the model's main runs, so any that stays shuts the face, and limits the growth by assumption. A lack of deposition by the precursor alone, or a window's upper end, is therefore no sign that it's stable.", "rev-vdW-DF2": 0.0, "optB88-vdW": 0.0}, {"member": "NH3 and then H2", "note": "The precursor's carbon has no sink in the model's main runs, so any that stays shuts the face, and limits the growth by assumption. A lack of deposition by the precursor alone, or a window's upper end, is therefore no sign that it's stable.", "rev-vdW-DF2": 0.0, "optB88-vdW": 0.0, "RPBE": 0.0}, {"member": "O2", "note": "With shared crowding, 0 K. The precursor's own deposition leaves 0 K of rev-vdW-DF2's window if its carbon can also become graphite with no barrier. The model keeps such atoms on top, for another dose to remove, so a real film may be less pure, or that solid. The precursor's carbon has no sink in the model's main runs, so any that stays shuts the face, and limits the growth by assumption. A lack of deposition by the precursor alone, or a window's upper end, is therefore no sign that it's stable. IrO2 or IrO3 leaves as fast as its vapour pressure in the model allows at 325 to 650 °C in rev-vdW-DF2; 500 to 650 °C in r²SCAN+rVV10; 325 to 650 °C in optB88-vdW. That rate is an upper bound, and the pressure can be several powers of ten off, so any etching, onset or end of growth there is unsure. Such swings need the model's uniform layer, and may not be real. Up to 400 °C the film is etched as IrO3 in only some functionals (50 to 400 °C in RPBE), so that may be their error. At 50 °C that gas's vapour pressure is about 1e-21 Pa in rev-vdW-DF2, 1e-30 Pa in r²SCAN+rVV10, 1e-22 Pa in optB88-vdW and 1e2 Pa in RPBE.", "RPBE": 0.0}, {"member": "O2 and then CH3OH", "note": "With shared crowding, 0 K. The precursor's own deposition leaves 0 K of rev-vdW-DF2's window if its carbon can also become graphite with no barrier. The model keeps such atoms on top, for another dose to remove, so a real film may be less pure, or that solid. The precursor's carbon has no sink in the model's main runs, so any that stays shuts the face, and limits the growth by assumption. A lack of deposition by the precursor alone, or a window's upper end, is therefore no sign that it's stable. IrO2 or IrO3 leaves as fast as its vapour pressure in the model allows at 325 to 650 °C in rev-vdW-DF2; 500 to 650 °C in r²SCAN+rVV10; 325 to 650 °C in optB88-vdW. That rate is an upper bound, and the pressure can be several powers of ten off, so any etching, onset or end of growth there is unsure. Up to 400 °C the film is etched as IrO3 in only some functionals (50 to 400 °C in RPBE), so that may be their error. At 50 °C that gas's vapour pressure is about 1e-21 Pa in rev-vdW-DF2, 1e-30 Pa in r²SCAN+rVV10, 1e-22 Pa in optB88-vdW and 1e2 Pa in RPBE.", "RPBE": 0.0}, {"member": "O2 and then H2", "note": "With shared crowding, 0 K. The precursor's own deposition leaves 75 K of rev-vdW-DF2's window if its carbon can also become graphite with no barrier. The model keeps such atoms on top, for another dose to remove, so a real film may be less pure, or that solid. The precursor's carbon has no sink in the model's main runs, so any that stays shuts the face, and limits the growth by assumption. A lack of deposition by the precursor alone, or a window's upper end, is therefore no sign that it's stable. IrO2 or IrO3 leaves as fast as its vapour pressure in the model allows at 325 to 650 °C in rev-vdW-DF2; 500 to 650 °C in r²SCAN+rVV10; 325 to 650 °C in optB88-vdW. That rate is an upper bound, and the pressure can be several powers of ten off, so any etching, onset or end of growth there is unsure. Up to 400 °C the film is etched as IrO3 in only some functionals (50 to 400 °C in RPBE), so that may be their error. At 50 °C that gas's vapour pressure is about 1e-21 Pa in rev-vdW-DF2, 1e-30 Pa in r²SCAN+rVV10, 1e-22 Pa in optB88-vdW and 1e2 Pa in RPBE.", "RPBE": 0.0}, {"member": "O2 and then NH3", "note": "With shared crowding, 0 K. The precursor's own deposition leaves 25 K of rev-vdW-DF2's window if its carbon can also become graphite with no barrier. The model keeps such atoms on top, for another dose to remove, so a real film may be less pure, or that solid. The precursor's carbon has no sink in the model's main runs, so any that stays shuts the face, and limits the growth by assumption. A lack of deposition by the precursor alone, or a window's upper end, is therefore no sign that it's stable. IrO2 or IrO3 leaves as fast as its vapour pressure in the model allows at 325 to 650 °C in rev-vdW-DF2; 500 to 650 °C in r²SCAN+rVV10; 325 to 650 °C in optB88-vdW. That rate is an upper bound, and the pressure can be several powers of ten off, so any etching, onset or end of growth there is unsure. Up to 400 °C the film is etched as IrO3 in only some functionals (50 to 400 °C in RPBE), so that may be their error. At 50 °C that gas's vapour pressure is about 1e-21 Pa in rev-vdW-DF2, 1e-30 Pa in r²SCAN+rVV10, 1e-22 Pa in optB88-vdW and 1e2 Pa in RPBE.", "RPBE": 0.0}, {"member": "O3", "note": "With shared crowding, 25 K. The precursor's own deposition leaves 25 K of rev-vdW-DF2's window if its carbon can also become graphite with no barrier. The model keeps such atoms on top, for another dose to remove, so a real film may be less pure, or that solid. The precursor's carbon has no sink in the model's main runs, so any that stays shuts the face, and limits the growth by assumption. A lack of deposition by the precursor alone, or a window's upper end, is therefore no sign that it's stable. IrO2 or IrO3 leaves as fast as its vapour pressure in the model allows at 325 to 350 and 425 to 650 °C in rev-vdW-DF2; 500 to 650 °C in r²SCAN+rVV10; 325 to 650 °C in optB88-vdW. That rate is an upper bound, and the pressure can be several powers of ten off, so any etching, onset or end of growth there is unsure. Up to 400 °C the film is etched as IrO3 in only some functionals (50 to 400 °C in RPBE), so that may be their error. At 50 °C that gas's vapour pressure is about 1e-21 Pa in rev-vdW-DF2, 1e-30 Pa in r²SCAN+rVV10, 1e-22 Pa in optB88-vdW and 1e2 Pa in RPBE. Near or below the simulated amounts of O*, DFT's layers rebuild the face or react, so their saturation is unsure, and a real face may go on reacting.", "RPBE": 0.0}, {"member": "O3 and then H2", "note": "The precursor's own deposition leaves 75 K of rev-vdW-DF2's window if its carbon can also become graphite with no barrier. The model keeps such atoms on top, for another dose to remove, so a real film may be less pure, or that solid. The precursor's carbon has no sink in the model's main runs, so any that stays shuts the face, and limits the growth by assumption. A lack of deposition by the precursor alone, or a window's upper end, is therefore no sign that it's stable. IrO2 or IrO3 leaves as fast as its vapour pressure in the model allows at 325 to 350 and 425 to 650 °C in rev-vdW-DF2; 500 to 650 °C in r²SCAN+rVV10; 325 to 650 °C in optB88-vdW. That rate is an upper bound, and the pressure can be several powers of ten off, so any etching, onset or end of growth there is unsure. Up to 400 °C the film is etched as IrO3 in only some functionals (50 to 400 °C in RPBE), so that may be their error. At 50 °C that gas's vapour pressure is about 1e-21 Pa in rev-vdW-DF2, 1e-30 Pa in r²SCAN+rVV10, 1e-22 Pa in optB88-vdW and 1e2 Pa in RPBE.", "RPBE": 0.0}, {"member": "Si2H6", "note": "The precursor's carbon has no sink in the model's main runs, so any that stays shuts the face, and limits the growth by assumption. A lack of deposition by the precursor alone, or a window's upper end, is therefore no sign that it's stable.", "rev-vdW-DF2": 0.0, "r²SCAN+rVV10": 0.0, "optB88-vdW": 0.0, "RPBE": 0.0}, {"member": "SiH(CH3)3", "note": "The precursor's carbon has no sink in the model's main runs, so any that stays shuts the face, and limits the growth by assumption. A lack of deposition by the precursor alone, or a window's upper end, is therefore no sign that it's stable.", "rev-vdW-DF2": 0.0, "r²SCAN+rVV10": 0.0, "optB88-vdW": 0.0, "RPBE": 0.0}, {"member": "SiH4", "note": "The precursor's carbon has no sink in the model's main runs, so any that stays shuts the face, and limits the growth by assumption. A lack of deposition by the precursor alone, or a window's upper end, is therefore no sign that it's stable.", "rev-vdW-DF2": 0.0, "r²SCAN+rVV10": 0.0, "optB88-vdW": 0.0, "RPBE": 0.0}, {"member": "Zn(C2H5)2", "note": "The precursor's carbon has no sink in the model's main runs, so any that stays shuts the face, and limits the growth by assumption. A lack of deposition by the precursor alone, or a window's upper end, is therefore no sign that it's stable. That rate is an upper bound, and the pressure can be several powers of ten off, so any etching, onset or end of growth there is unsure.", "rev-vdW-DF2": 0.0, "r²SCAN+rVV10": 0.0, "optB88-vdW": 0.0, "RPBE": 0.0}, {"member": "chd", "note": "With shared crowding, 50 K. The precursor's carbon has no sink in the model's main runs, so any that stays shuts the face, and limits the growth by assumption. A lack of deposition by the precursor alone, or a window's upper end, is therefore no sign that it's stable. Such swings need the model's uniform layer, and may not be real.", "rev-vdW-DF2": 0.0, "r²SCAN+rVV10": 0.0, "optB88-vdW": 0.0, "RPBE": 0.0}]}]}